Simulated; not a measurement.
{"subject": "Diffusion of the Al interstitial along the Σ5 (310)[001] symmetric tilt boundary of RuAl (CsCl type)", "series": ["Interstitials diffusing along the Σ5 (310)[001] symmetric tilt boundary of RuAl (CsCl type), in which the moving element changes", "Diffusion of the Al interstitial along grain boundaries of RuAl (CsCl type), in which the boundary changes"], "method": "Plane-wave PAW r²SCAN, at a cutoff of 450 eV, with no spin–orbit coupling, zero-point energy, tunnelling or entropy. The periodic cell has 156 sites and one defect, 8.9 Å from its images. Its size is fixed, as are the atoms at its second boundary, 12.5 Å away. The perfect crystal's cell has 128 sites, and meshes that are about as dense. The perfect crystal's lowest form was also relaxed in r²SCAN in a cell of 432 sites. That changes its lowest energy by -0.10 eV in r²SCAN, and the segregation energies count from there. PBEsol and RPBE take r²SCAN's change. The perfect crystal's barriers are still the smaller cell's. A learned potential proposed the defect's forms and the hops between them, some of several atoms at once, within about 4.5 Å of the boundary. An optimiser of ours then relaxed on r²SCAN's forces the forms that might be lowest, and the forms and saddles of the lowest routes, aiming at 0.03 eV/Å, on 4 k-points and with a Gaussian smearing of 0.25 eV. Those runs had no spin. For some lesser hop it found only a path that stays under the route's top, and no saddle. Hops in which atoms pass from site to site in a ring round the cell, or that take an antisite about half its width from the rest of the defect, were left out. Each relaxed hop was traced from end to end, in steps that move no atom by more than about 1 Å, so a short one may have no points but its ends and its top. No frequencies were calculated. Each energy is a single point on 26 k-points, with a search for lower electronic states, extrapolated from a smearing of 0.15 eV. There the program solves a few k-points and interpolates to the rest, and the search's trials take a coarser mesh. The other methods are such single points on r²SCAN's deciding structures, on 26 k-points, scaled to their own volume of RuAl: PBEsol (360 eV, lengths × 0.9975) and RPBE (360 eV, lengths × 1.0131). Lengths, charges and moments are r²SCAN's. A route is a chain of hops that carries the defect on without end, at least partly along the named direction, and its migration barrier is its highest point over that defect's lowest form. Forms with Al on the other element's site, beside an extra atom of that, were sought too, and a barrier counts from one if it's lowest. Hops to them weren't sought systematically, though any that turned up count, and that atom wasn't followed away. The clean boundary has the crystal's composition, and a strongly bound defect may mean that a real one doesn't. Each migration barrier counts from the lowest state in its own cell, so where the boundary binds the mover it can have a higher one than the crystal and still carry more.", "known_errors": "In random cases without a gap, a second search, twice as hard and on another potential, changed the easiest direction's value by 0.03 eV on average (2% of the mean value), and by over 0.1 eV in 4 of 32, and the other direction's by 0.02 eV on average (1% of the mean value), and by over 0.1 eV in 3 of 32. In tests, mostly of metals' grain boundaries, a new search in a cell of about twice the area changed the easiest direction's value by 0.15 eV on average (8% of the mean value), and by over 0.1 eV in 7 of 12, and the other direction's by 0.13 eV on average (6% of the mean value), and by over 0.1 eV in 3 of 11. One ordered boundary or interface at 0 K isn't a real one, which is more disordered and has many routes. ", "lab_check": "Too few measurements could be compared to pass or fail our migration barriers in conducting compounds. The mean error of r²SCAN was 1.56 eV for 3 loosely measured activation energies of guests in films of TiN (205% of their size, with all of ours too high). Such measurements disagree widely, and a film may have open gaps between its grains.", "clean_boundary": {"method": "r²SCAN", "crystal": "CsCl type", "sigma": 5, "disorientation_deg": 36.87, "energy_J_m2": 1.424, "excess_volume_A": 0.25, "work_of_separation_J_m2": 3.66, "roomiest_hole_radius_A": 2.05, "roomiest_hole_radius_in_the_bulk_A": 1.67, "repeat_in_coincidence_cells": 1, "found_by": "A search of 759 trials on interatomic potentials, ranked by the learned PET-MAD, varied the grains' slide, the boundary's number of atoms and its repeat, at the crystal's composition. r²SCAN relaxed the lowest candidates, and this is the lowest of those that ended soundly, or the simplest that ties with it."}, "doubts": ["Some of these results are doubtful; see the notes after them."], "in_the_perfect_crystal": [{"defect": "the Al interstitial", "searched": {"PET-MAD": {"starts": 105, "forms": 3, "paths": 252}, "r²SCAN": {"forms": 2, "paths": 1, "further_tops_looked_at": 9}}, "forms": [{"form": "A", "antisites": ["Al on Ru"], "atoms_between_sites": ["Ru", "Ru"], "Al_atom_farthest_off_a_site": {"neighbours_A": {"Ru": [2.23, 2.41], "Al": [2.54, 2.54, 2.54, 2.54]}, "next_atom_beyond_those_A": 2.9, "Voronoi_volume_A3": 13.3, "from_the_nearest_Al_site_A": 2.28, "Bader_charge_e": 1.49}, "host_atoms_well_off_their_sites": 3, "over_the_lowest_form_eV": {"r²SCAN": 0.0}}, {"form": "B", "atoms_between_sites": ["Al", "Al"], "Al_atom_farthest_off_a_site": {"neighbours_A": {"Al": [2.16, 2.49, 2.49], "Ru": [2.22, 2.22, 2.68, 2.68, 2.68, 2.68]}, "next_atom_beyond_those_A": 3.15, "Voronoi_volume_A3": 11.6, "from_the_nearest_Al_site_A": 1.13}, "host_atoms_well_off_their_sites": 2, "over_the_lowest_form_eV": {"r²SCAN": 0.44}}], "main_hops": [{"hop": 1, "between_forms": ["A", "B"], "atoms_that_move_A": [["Al", 1.31], ["Ru", 1.29], ["Ru", 0.9], ["Al", 0.81]], "Al_at_the_top": {"neighbours_A": {"Ru": [2.24, 2.28, 2.66, 2.66], "Al": [2.24, 2.48, 2.48, 2.77]}, "next_atom_beyond_those_A": 3.03, "Voronoi_volume_A3": 12.2, "moment_muB": 0.01}, "top_over_its_two_ends_eV": {"r²SCAN": [0.53, 0.1]}, "top_over_the_lowest_form_eV": {"r²SCAN": 0.53}}], "lowest_route_in_any_direction": {"hops_in_a_repeat": 2, "repeat_A": 4.21, "highest_hop": 1, "migration_barrier_eV": {"r²SCAN": 0.53, "PBEsol": 0.33, "RPBE": 0.38}}}], "at_the_boundary": [{"defect": "the Al interstitial", "searched": {"PET-MAD": {"starts": 315, "forms": 24, "paths": 426}, "r²SCAN": {"forms": 9, "paths": 3, "further_tops_looked_at": 15}}, "forms": [{"form": "A", "atoms_between_sites": ["Al", "Ru", "Ru", "Ru"], "Al_atom_farthest_off_a_site": {"height_A": 0.64, "neighbours_A": {"Ru": [2.35, 2.36, 2.39, 2.39, 2.44, 2.44], "Al": [2.41, 2.44, 2.85]}, "next_atom_beyond_those_A": 3.55, "Voronoi_volume_A3": 11.4, "from_the_nearest_Al_site_A": 2.07}, "host_atoms_well_off_their_sites": 4, "over_the_lowest_form_eV": {"r²SCAN": 0.0}}, {"form": "B", "atoms_between_sites": ["Al", "Ru", "Ru", "Ru"], "Al_atom_farthest_off_a_site": {"height_A": 0.51, "neighbours_A": {"Ru": [2.4, 2.4, 2.42, 2.42, 2.48, 2.48], "Al": [2.46, 2.47, 2.8]}, "next_atom_beyond_those_A": 3.18, "Voronoi_volume_A3": 12.0, "from_the_nearest_Al_site_A": 2.22, "Bader_charge_e": 1.72}, "host_atoms_well_off_their_sites": 4, "over_the_lowest_form_eV": {"r²SCAN": 0.03}}, {"form": "C", "atoms_between_sites": ["Al", "Ru", "Ru"], "Al_atom_farthest_off_a_site": {"height_A": 0.3, "neighbours_A": {"Ru": [2.33, 2.37, 2.47, 2.57, 2.64, 2.71], "Al": [2.49, 2.64, 2.81]}, "next_atom_beyond_those_A": 3.19, "Voronoi_volume_A3": 13.4, "from_the_nearest_Al_site_A": 2.52, "Bader_charge_e": 1.87}, "host_atoms_well_off_their_sites": 2, "over_the_lowest_form_eV": {"r²SCAN": 0.18}}, {"form": "D", "atoms_between_sites": ["Al", "Ru"], "Al_atom_farthest_off_a_site": {"height_A": 0.51, "neighbours_A": {"Ru": [2.28, 2.34, 2.46, 2.46], "Al": [2.63, 2.63, 2.7, 2.7]}, "next_atom_beyond_those_A": 3.1, "Voronoi_volume_A3": 13.4, "from_the_nearest_Al_site_A": 2.6, "Bader_charge_e": 1.91}, "host_atoms_well_off_their_sites": 2, "over_the_lowest_form_eV": {"r²SCAN": 0.31}}, {"form": "E", "antisites": ["Al on Ru"], "atoms_between_sites": ["Ru"], "Al_atom_farthest_off_a_site": {"height_A": 0.09, "neighbours_A": {"Ru": [2.46, 2.46, 2.68, 2.68, 2.89, 2.89, 3.18, 3.18], "Al": [2.63, 2.65, 2.73, 2.94]}, "next_atom_beyond_those_A": 3.63, "Voronoi_volume_A3": 15.1, "from_the_nearest_Al_site_A": 2.51}, "host_atoms_well_off_their_sites": 2, "over_the_lowest_form_eV": {"r²SCAN": 0.32}}, {"form": "F", "antisites": ["Al on Ru"], "atoms_between_sites": ["Ru"], "Al_atom_farthest_off_a_site": {"height_A": 0.14, "neighbours_A": {"Ru": [2.43, 2.54, 2.59, 2.73, 2.79, 3.06, 3.09], "Al": [2.61, 2.71, 2.78, 3.05]}, "next_atom_beyond_those_A": 3.23, "Voronoi_volume_A3": 15.3, "from_the_nearest_Al_site_A": 2.47, "Bader_charge_e": 1.84}, "host_atoms_well_off_their_sites": 2, "over_the_lowest_form_eV": {"r²SCAN": 0.59}}, {"form": "G", "atoms_between_sites": ["Al"], "Al_atom_farthest_off_a_site": {"height_A": 0.49, "neighbours_A": {"Al": [2.3, 2.3, 2.43, 2.43, 2.69, 2.69], "Ru": [2.43, 2.54, 2.63, 2.78]}, "next_atom_beyond_those_A": 3.62, "Voronoi_volume_A3": 11.9, "from_the_nearest_Al_site_A": 1.82}, "host_atoms_well_off_their_sites": 1, "over_the_lowest_form_eV": {"r²SCAN": 1.85}}], "main_hops": [{"hop": 1, "between_forms": ["C", "C"], "atoms_that_move_A": [["Ru", 2.97], ["Ru", 0.89], ["Ru", 0.89], ["Al", 0.86]], "Ru_at_the_top": {"height_A": 0.7, "neighbours_A": {"Al": [2.22, 2.26]}, "next_atom_beyond_those_A": 2.54, "Voronoi_volume_A3": 14.8}, "top_over_its_two_ends_eV": {"r²SCAN": [1.53, 1.53]}, "top_over_the_lowest_form_eV": {"r²SCAN": 1.71}}, {"hop": 2, "between_forms": ["C", "G"], "atoms_that_move_A": [["Al", 2.95], ["Al", 2.76], ["Ru", 1.63]], "Al_at_the_top": {"height_A": 0.14, "neighbours_A": {"Ru": [2.32, 2.33, 2.39, 2.53, 2.82, 2.88], "Al": [2.43, 2.59, 2.72]}, "next_atom_beyond_those_A": 2.98, "Voronoi_volume_A3": 12.9, "Bader_charge_e": 1.97, "moment_muB": 0.0}, "top_over_its_two_ends_eV": {"r²SCAN": [2.57, 0.89]}, "top_over_the_lowest_form_eV": {"r²SCAN": 2.75}}, {"hop": 3, "between_forms": ["C", "G"], "atoms_that_move_A": [["Al", 2.99], ["Al", 2.53], ["Al", 1.83], ["Ru", 1.64]], "Al_at_the_top": {"height_A": 0.66, "neighbours_A": {"Ru": [2.32, 2.38, 2.54, 2.54, 2.92], "Al": [2.41, 2.61, 2.62, 2.75, 2.84]}, "next_atom_beyond_those_A": 3.48, "Voronoi_volume_A3": 13.2, "Bader_charge_e": 1.81}, "top_over_its_two_ends_eV": {"r²SCAN": [2.72, 1.04]}, "top_over_the_lowest_form_eV": {"r²SCAN": 2.89}}], "lowest_route_along_[001]": {"highest_hop": 1, "migration_barrier_eV": {"r²SCAN": 1.71, "PBEsol": 2.02, "RPBE": 1.76}}, "lowest_route_along_[1-30]": {"hops_in_a_repeat": 2, "repeat_A": {"[001]": 2.98, "[1-30]": 9.43}, "highest_hop": 3, "migration_barrier_eV": {"r²SCAN": 2.89, "PBEsol": 3.0, "RPBE": 2.78}}}], "result": {"in the perfect crystal": {"migration_barrier_eV": {"r²SCAN": 0.53, "PBEsol": 0.33, "RPBE": 0.38}}, "along [001]": {"migration_barrier_eV": {"r²SCAN": 1.71, "PBEsol": 2.02, "RPBE": 1.76}}, "along [1-30]": {"migration_barrier_eV": {"r²SCAN": 2.89, "PBEsol": 3.0, "RPBE": 2.78}}, "segregation_energy_eV_negative_if_bound": {"r²SCAN": -3.71, "PBEsol": -4.42, "RPBE": -3.94}, "easiest_top_over_the_lowest_state_in_the_perfect_crystal_eV": {"r²SCAN": -2.01, "PBEsol": -2.4, "RPBE": -2.18}, "easiest_direction_less_the_perfect_crystal_eV": {"r²SCAN": 1.17, "PBEsol": 1.69, "RPBE": 1.38}, "agreement": "The methods agree on the sign. In r²SCAN, PBEsol and RPBE the migration barrier is higher along the boundary. They span 0.52 eV, or 31% of the largest.", "with_the_segregation_energy_counted": {"about": "That difference plus the segregation energy is the change in the activation energy of the flux that this defect carries, while it's dilute and in equilibrium with the perfect crystal. A strongly bound one soon fills its sites, and then gains less. Another defect may carry more.", "easiest_direction_less_the_perfect_crystal_eV": {"r²SCAN": -2.54, "PBEsol": -2.73, "RPBE": -2.56}, "agreement": "The methods agree on the sign. In r²SCAN, PBEsol and RPBE that flux has a lower activation energy along the boundary. They span 0.19 eV, or 7% of the largest."}, "log10_rates": {"about": "The common logarithm of (kT/h) exp(−E/kT), per second, with that migration barrier as E. The prefactor is assumed, and entropies and correlation are left out, so it may be off by a few powers of ten. It's for a defect that is already there.", "at_100_C": {"easiest direction": {"r²SCAN": -10.2, "PBEsol": -14.4, "RPBE": -10.9, "spread": 4.2}, "perfect crystal": {"r²SCAN": 5.7, "PBEsol": 8.4, "RPBE": 7.8, "spread": 2.7}}, "at_400_C": {"easiest direction": {"r²SCAN": 0.3, "PBEsol": -2.0, "RPBE": -0.0, "spread": 2.3}, "perfect crystal": {"r²SCAN": 9.2, "PBEsol": 10.7, "RPBE": 10.3, "spread": 1.5}}}}, "structures": {"of": "the Al interstitial, at the boundary, relaxed in r²SCAN", "cell_A": [[8.9491, 0.0, 0.0], [0.0, 9.4332, 0.0], [0.0, 0.0, 25.0331]], "boundary_at_z_A": 12.52, "symbols": "Ru Ru Ru Ru Ru Ru Ru Ru Ru Ru Ru Ru Al Al Al Al Al Al Al Al Al Al Al Al Ru Ru Ru Ru Ru Ru Ru Ru Ru Ru Ru Ru Ru Ru Ru Ru Ru Ru Ru Ru Ru Ru Ru Ru Ru Ru Ru Ru Ru Ru Ru Ru Ru Ru Ru Ru Ru Ru Ru Ru Ru Ru Ru Ru Ru Ru Ru Ru Ru Ru Ru Ru Ru Ru Ru Ru Ru Ru Ru Ru Ru Ru Ru Ru Ru Ru Al Al Al Al Al Al Al Al Al Al Al Al Al Al Al Al Al Al Al Al Al Al Al Al Al Al Al Al Al Al Al Al Al Al Al Al Al Al Al Al Al Al Al Al Al Al Al Al Al Al Al Al Al Al Al Al Al Al Al Al Al Al Al Al Al Al Al", "lowest_form_A": [[1.49, 8.68, 0.61], [1.49, 5.92, 1.69], [1.49, 3.82, 23.87], [0.0, 6.54, 24.73], [4.47, 8.68, 0.61], [4.47, 5.92, 1.69], [4.47, 3.82, 23.87], [2.98, 6.54, 24.73], [7.46, 8.68, 0.61], [7.46, 5.92, 1.69], [7.46, 3.82, 23.87], [5.97, 6.54, 24.73], [0.0, 4.1, 0.86], [0.0, 0.98, 1.96], [0.0, 8.63, 23.53], [0.0, 1.79, 24.47], [2.98, 4.1, 0.86], [2.98, 0.98, 1.96], [2.98, 8.63, 23.53], [2.98, 1.79, 24.47], [5.97, 4.1, 0.86], [5.97, 0.98, 1.96], [5.97, 8.63, 23.53], [5.97, 1.79, 24.47], [1.49, 2.98, 2.53], [1.49, 0.14, 3.67], [1.49, 6.78, 4.48], [1.49, 3.95, 5.46], [1.49, 1.15, 6.39], [1.49, 7.75, 7.38], [1.49, 4.96, 8.25], [1.53, 2.14, 9.21], [1.5, 8.76, 10.14], [1.48, 5.91, 11.19], [1.69, 3.23, 11.86], [1.51, 0.31, 13.14], [1.58, 3.43, 14.48], [1.48, 6.23, 15.06], [1.51, 9.12, 16.26], [1.54, 2.55, 17.11], [1.49, 5.42, 18.07], [1.49, 8.26, 18.98], [1.5, 1.71, 19.96], [1.49, 4.54, 20.8], [1.49, 7.4, 21.9], [1.49, 0.93, 22.71], [4.47, 2.98, 2.53], [4.47, 0.14, 3.68], [4.47, 6.78, 4.48], [4.47, 3.96, 5.45], [4.48, 1.15, 6.39], [4.47, 7.74, 7.37], [4.48, 4.99, 8.21], [4.48, 2.12, 9.24], [4.48, 8.76, 10.15], [4.48, 5.92, 11.21], [4.48, 3.12, 12.05], [4.48, 0.29, 13.15], [7.38, 3.43, 14.48], [4.48, 6.22, 15.04], [4.48, 9.14, 16.23], [4.48, 2.53, 17.01], [4.48, 5.43, 18.07], [4.47, 8.26, 18.98], [4.47, 1.7, 19.95], [4.47, 4.54, 20.8], [4.47, 7.4, 21.9], [4.47, 0.93, 22.71], [7.46, 2.98, 2.53], [7.46, 0.14, 3.67], [7.46, 6.78, 4.48], [7.46, 3.95, 5.46], [7.46, 1.15, 6.39], [7.46, 7.75, 7.38], [7.47, 4.96, 8.25], [7.43, 2.14, 9.21], [7.45, 8.76, 10.14], [7.47, 5.91, 11.19], [7.26, 3.23, 11.86], [7.44, 0.31, 13.14], [4.47, 3.36, 14.35], [7.47, 6.23, 15.06], [7.44, 9.12, 16.26], [7.41, 2.55, 17.1], [7.46, 5.42, 18.07], [7.46, 8.26, 18.98], [7.45, 1.7, 19.96], [7.46, 4.54, 20.79], [7.46, 7.4, 21.9], [7.46, 0.93, 22.71], [0.0, 7.77, 2.62], [0.0, 4.86, 3.6], [0.0, 2.09, 4.5], [0.0, 8.64, 5.53], [0.0, 5.88, 6.36], [0.0, 3.04, 7.34], [0.0, 0.25, 8.26], [0.0, 6.83, 9.26], [0.0, 4.04, 10.11], [0.0, 1.16, 10.96], [0.0, 7.89, 11.94], [0.0, 8.23, 14.52], [0.0, 1.48, 15.45], [0.0, 4.46, 16.24], [0.0, 7.22, 17.08], [0.0, 0.73, 18.12], [0.0, 3.51, 18.94], [0.0, 6.45, 19.95], [0.0, 9.24, 20.84], [0.0, 2.78, 21.83], [0.0, 5.45, 22.55], [2.98, 7.77, 2.62], [2.98, 4.86, 3.6], [2.98, 2.1, 4.5], [2.98, 8.63, 5.53], [2.97, 5.88, 6.35], [2.99, 3.05, 7.33], [2.99, 0.24, 8.26], [2.98, 6.83, 9.26], [3.06, 4.11, 10.03], [3.0, 1.15, 11.15], [2.99, 7.87, 11.92], [2.98, 5.18, 13.17], [2.98, 8.17, 14.52], [2.99, 1.42, 15.09], [3.01, 4.51, 16.25], [2.99, 7.22, 17.08], [3.0, 0.71, 18.1], [3.0, 3.52, 18.95], [2.98, 6.45, 19.95], [2.98, 9.23, 20.84], [2.99, 2.78, 21.83], [2.98, 5.45, 22.55], [5.96, 7.77, 2.62], [5.97, 4.86, 3.6], [5.97, 2.1, 4.5], [5.97, 8.63, 5.53], [5.98, 5.88, 6.35], [5.96, 3.05, 7.33], [5.96, 0.24, 8.26], [5.97, 6.83, 9.26], [5.9, 4.11, 10.03], [5.96, 1.15, 11.15], [5.97, 7.87, 11.92], [5.98, 5.18, 13.17], [5.97, 8.17, 14.52], [5.97, 1.42, 15.09], [5.94, 4.51, 16.25], [5.96, 7.22, 17.08], [5.95, 0.71, 18.1], [5.95, 3.52, 18.95], [5.97, 6.45, 19.95], [5.96, 9.23, 20.84], [5.96, 2.78, 21.83], [5.97, 5.45, 22.55], [8.95, 2.22, 13.16], [0.0, 5.08, 13.16]], "top_of_the_easiest_route_A": [[1.49, 8.68, 0.61], [1.49, 5.92, 1.69], [1.49, 3.82, 23.87], [0.0, 6.54, 24.73], [4.47, 8.68, 0.61], [4.47, 5.92, 1.69], [4.47, 3.82, 23.87], [2.98, 6.54, 24.73], [7.46, 8.68, 0.61], [7.46, 5.92, 1.69], [7.46, 3.82, 23.87], [5.97, 6.54, 24.73], [0.0, 4.1, 0.86], [0.0, 0.98, 1.96], [0.0, 8.63, 23.53], [0.0, 1.79, 24.47], [2.98, 4.1, 0.86], [2.98, 0.98, 1.96], [2.98, 8.63, 23.53], [2.98, 1.79, 24.47], [5.97, 4.1, 0.86], [5.97, 0.98, 1.96], [5.97, 8.63, 23.53], [5.97, 1.79, 24.47], [1.49, 2.96, 2.52], [1.49, 0.11, 3.67], [1.49, 6.74, 4.44], [1.5, 3.9, 5.44], [1.5, 1.06, 6.39], [1.5, 7.66, 7.36], [1.54, 4.9, 8.1], [1.48, 2.04, 9.28], [1.5, 8.53, 10.13], [1.48, 5.65, 11.24], [-0.01, 3.34, 11.82], [1.62, 0.08, 13.02], [1.5, 3.44, 14.25], [1.5, 6.39, 15.14], [1.51, 9.24, 16.25], [1.57, 2.69, 17.16], [1.49, 5.5, 18.05], [1.5, 8.33, 19.0], [1.5, 1.77, 19.97], [1.49, 4.58, 20.8], [1.49, 7.43, 21.89], [1.49, 0.94, 22.72], [4.47, 2.96, 2.52], [4.47, 0.11, 3.67], [4.47, 6.75, 4.44], [4.47, 3.89, 5.45], [4.48, 1.06, 6.4], [4.47, 7.67, 7.37], [4.48, 4.87, 8.19], [4.48, 2.04, 9.35], [4.48, 8.53, 10.15], [4.47, 5.59, 11.31], [3.08, 3.01, 12.16], [4.48, 0.71, 13.13], [4.48, 3.42, 14.28], [4.47, 6.33, 15.14], [4.48, 9.27, 16.26], [4.48, 2.63, 17.04], [4.47, 5.5, 18.04], [4.47, 8.33, 19.0], [4.47, 1.76, 19.97], [4.47, 4.59, 20.82], [4.47, 7.42, 21.9], [4.47, 0.94, 22.72], [7.46, 2.96, 2.52], [7.46, 0.11, 3.67], [7.45, 6.74, 4.44], [7.45, 3.9, 5.44], [7.46, 1.07, 6.39], [7.45, 7.66, 7.36], [7.42, 4.9, 8.1], [7.47, 2.05, 9.28], [7.46, 8.53, 10.13], [7.47, 5.65, 11.24], [5.87, 3.02, 12.16], [7.34, 0.07, 13.02], [7.45, 3.44, 14.26], [7.46, 6.39, 15.14], [7.44, 9.24, 16.24], [7.38, 2.69, 17.16], [7.46, 5.5, 18.05], [7.45, 8.33, 19.0], [7.45, 1.77, 19.97], [7.46, 4.58, 20.8], [7.46, 7.43, 21.89], [7.46, 0.94, 22.72], [0.0, 7.76, 2.61], [0.0, 4.82, 3.6], [0.0, 2.05, 4.51], [0.0, 8.58, 5.52], [0.0, 5.84, 6.28], [0.0, 2.91, 7.3], [0.0, 0.14, 8.26], [0.0, 6.69, 9.22], [0.0, 4.07, 9.68], [0.0, 0.91, 10.96], [0.0, 7.69, 11.93], [0.0, 5.33, 13.4], [0.0, 8.33, 14.54], [0.0, 1.71, 15.69], [0.0, 4.53, 16.18], [0.0, 7.34, 17.12], [0.0, 0.8, 18.15], [0.0, 3.6, 18.96], [0.0, 6.5, 19.94], [0.0, 9.29, 20.85], [0.0, 2.81, 21.84], [0.0, 5.47, 22.55], [2.98, 7.76, 2.6], [2.99, 4.82, 3.59], [2.99, 2.04, 4.51], [2.99, 8.58, 5.51], [3.02, 5.84, 6.29], [3.0, 2.91, 7.34], [2.99, 0.15, 8.28], [3.0, 6.66, 9.25], [2.95, 3.99, 9.93], [2.97, 0.87, 11.0], [2.99, 7.65, 11.92], [2.97, 5.3, 13.38], [3.08, 8.29, 14.53], [2.95, 1.58, 15.14], [2.98, 4.53, 16.17], [2.99, 7.33, 17.12], [2.99, 0.8, 18.12], [3.02, 3.61, 18.98], [2.99, 6.49, 19.94], [2.98, 9.28, 20.85], [2.98, 2.81, 21.84], [2.98, 5.48, 22.56], [5.97, 7.76, 2.6], [5.96, 4.82, 3.59], [5.96, 2.04, 4.51], [5.96, 8.58, 5.52], [5.93, 5.84, 6.29], [5.95, 2.91, 7.34], [5.97, 0.15, 8.28], [5.96, 6.66, 9.25], [6.0, 3.99, 9.93], [5.98, 0.87, 11.0], [5.96, 7.65, 11.91], [5.98, 5.31, 13.38], [5.87, 8.29, 14.54], [6.0, 1.57, 15.14], [5.98, 4.53, 16.17], [5.96, 7.33, 17.12], [5.96, 0.8, 18.12], [5.93, 3.61, 18.98], [5.96, 6.49, 19.94], [5.97, 9.28, 20.85], [5.96, 2.81, 21.84], [5.97, 5.48, 22.56], [-0.01, 1.72, 13.34]]}, "notes_on_the_results": {"doubts": ["For the Al interstitial, at the boundary: in its lowest form the two sides have sheared by 0.4 Å, which one defect couldn't do to a wide boundary, so its energy depends on the cell's coverage.", "For the Al interstitial, at the boundary: its highest hop along [1-30] moves 4 atoms at once, by 9.0 Å in all, in a cell only 8.9 Å wide, so its barrier may depend on that width.", "For the Al interstitial, in the perfect crystal: its lowest form has an atom on another element's site, and might come apart.", "For the Al interstitial, in the perfect crystal: its route in any direction passes a form with an atom on another element's site, and such routes weren't sought systematically."]}, "run_times": ["search for forms and paths on the learned potential PET-MAD (157 atoms): 3,580 s on 16 vCPUs (AMD EPYC).", "r²SCAN relaxations of forms, paths and saddles in the DFT code, 23 runs (129 to 157 atoms): 92 to 7,054 s each on 8 vCPUs (AMD EPYC, Intel Xeon).", "search for forms and paths on the learned potential PET-MAD, 12 runs (129 to 157 atoms): 2 to 4,533 s each on 8 vCPUs (AMD EPYC, Intel Xeon).", "r²SCAN single point, with a search for lower electronic states, in the DFT code, 10 runs (157 atoms): 509 to 2,470 s each on 16 vCPUs (AMD EPYC, Intel Xeon).", "PBEsol stresses of the perfect crystal, for its lattice, in the DFT code (2 atoms): 5 s on 16 vCPUs (AMD EPYC).", "PBEsol single point, with a search for lower electronic states, in the DFT code, 4 runs (157 atoms): 250 to 529 s each on 16 vCPUs (AMD EPYC, AMD EPYC 9755, Intel Xeon).", "RPBE stresses of the perfect crystal, for its lattice, in the DFT code (2 atoms): 5 s on 16 vCPUs (AMD EPYC).", "RPBE single point, with a search for lower electronic states, in the DFT code, 4 runs (157 atoms): 351 to 899 s each on 16 vCPUs (Intel Xeon).", "r²SCAN single point, with a search for lower electronic states, in the DFT code, 5 runs (128 to 156 atoms): 28 to 52 s each on one H200.", "PBEsol single point, with a search for lower electronic states, in the DFT code, 4 runs (128 to 156 atoms): 17 to 23 s each on one H200.", "RPBE single point, with a search for lower electronic states, in the DFT code, 4 runs (128 to 156 atoms): 17 to 27 s each on one H200.", "r²SCAN relaxation (129 atoms): 191 s on 8 vCPUs (Intel Xeon).", "r²SCAN single point, with a search for lower electronic states, in the DFT code, 3 runs (129 to 433 atoms): 35 to 218 s each on one H100.", "r²SCAN relaxation (433 atoms): 22 s on one H100."]}